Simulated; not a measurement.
{"series": "Ordered monolayers: R–SH → RS* + H*; bare β-Ga₂O₃(010), rebuilt into ridges; 1.46 molecules per nm²", "what_changes": "the tail", "about": "These values are gathered from the members' own records, and the series may have further members that aren't given here. A pair of members is compared in the methods that have both. The methods disagree on it if two put it in opposite orders, each by more than any stated margin, and it's otherwise too close to tell if one is within that margin. Signs are counted likewise. A percentage is null where the mean size is within the margin. Agreement between methods doesn't show that they're right.", "quantities": [{"quantity": "the energy of the equation, per molecule, in eV", "methods_and_checks": ["Plane-wave PAW DFT in VASP 6.6.1, at 0 K with no vibrations. rev-vdW-DF2 relaxed the structures, and r²SCAN+rVV10, optB88-vdW and BEEF-vdW are single points on those. These calculations missed our marks against measured monolayers, as their changes of work function are off by 69 to 87%, mostly too negative, and their energies are unchecked. A second, harder search of 55 random layers found a packing over 0.1 eV lower for 3 of them, by up to 0.3 eV (16%). It moved their changes of work function, which depend strongly on the packing, by about 0.14 eV (12%) on average, and by up to 1.6 eV."], "members": [{"member": "R = butyl", "rev-vdW-DF2": -2.18, "r²SCAN+rVV10": -2.48, "optB88-vdW": -2.37, "BEEF-vdW": -1.86}, {"member": "R = phenyl", "rev-vdW-DF2": -2.18, "r²SCAN+rVV10": -2.51, "optB88-vdW": -2.33, "BEEF-vdW": -1.86}, {"member": "R = octyl", "rev-vdW-DF2": -2.56, "r²SCAN+rVV10": -2.92, "optB88-vdW": -2.88, "BEEF-vdW": -2.16}, {"member": "R = 1H,1H,2H,2H-perfluorodecyl", "rev-vdW-DF2": -2.8, "r²SCAN+rVV10": -3.29, "optB88-vdW": -3.29, "BEEF-vdW": -2.64}, {"member": "R = dodecyl", "rev-vdW-DF2": -2.77, "optB88-vdW": -3.21, "BEEF-vdW": -2.35}, {"member": "R = octadecyl", "rev-vdW-DF2": -3.31, "r²SCAN+rVV10": -3.65, "optB88-vdW": -3.96, "BEEF-vdW": -2.83}]}, {"quantity": "the change of work function, in eV", "methods_and_checks": ["Plane-wave PAW DFT in VASP 6.6.1, at 0 K with no vibrations. rev-vdW-DF2 relaxed the structures, and r²SCAN+rVV10, optB88-vdW and BEEF-vdW are single points on those. These calculations missed our marks against measured monolayers, as their changes of work function are off by 69 to 87%, mostly too negative, and their energies are unchecked. A second, harder search of 55 random layers found a packing over 0.1 eV lower for 3 of them, by up to 0.3 eV (16%). It moved their changes of work function, which depend strongly on the packing, by about 0.14 eV (12%) on average, and by up to 1.6 eV."], "members": [{"member": "R = butyl", "rev-vdW-DF2": -0.9, "optB88-vdW": -0.9}, {"member": "R = phenyl", "rev-vdW-DF2": -1.23, "r²SCAN+rVV10": -1.21, "optB88-vdW": -1.23, "BEEF-vdW": -1.19}, {"member": "R = octyl"}, {"member": "R = 1H,1H,2H,2H-perfluorodecyl", "rev-vdW-DF2": -0.98, "optB88-vdW": -0.98}, {"member": "R = dodecyl"}, {"member": "R = octadecyl", "rev-vdW-DF2": -1.11, "r²SCAN+rVV10": -1.1, "optB88-vdW": -1.11, "BEEF-vdW": -1.08}]}]}